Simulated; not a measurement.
{"material": "P4₂/mnm TiO₂(110) on F-43m YPtSb(110)", "family": "junctions of semiconductors and insulators", "design": {"substrate": "YPtSb", "film": "TiO2", "fit": 1}, "method": "One abrupt interface between two stoichiometric slabs in vacuum, at 0 K, with the film strained to the substrate. Indices are on the axes of each space group's standard setting. Each crystal was relaxed beforehand in r²SCAN+rVV10 in VASP. The learned potential PET-MAD ranked its faces and endings, and with D3 chose the arrangement, and but for magnetic metals and some other magnets set the film's thinning and inner displacements and each slab's far face, which DFT holds as they are. r²SCAN+rVV10 in our DFT code (PAW, 480 eV, dipole correction) relaxed up to 6 Å on each side of the interface, and the same atoms of each slab alone, for up to three pairs of endings. The values are those of the pair with the highest work of separation less the cost of its two cuts, which is the potential's less what the bare slabs gain in DFT. Band edges are those of the unstrained bulk crystals in HSE06, plus any spin–orbit shift from r²SCAN in VASP, lined up by the atoms' potentials in each slab's middle, and followed to the interface along any field there.", "check_against_measurements": {"summary": "The valence offsets were compared with published measurements on 103 pairs, whatever face was measured, and the conduction offsets on 40, many of them derived from measured gaps. They were 0.91 and 0.93 eV off (root mean square). Half of the valence offsets were within 0.38 eV, but 19 missed by over 1 eV, and the worst by 3.9 eV. Sorted afterwards, those with a face that is said to be made neutral by a partly filled plane, or with a warning of a field, did no better than predicting no change, and those with a gap of over 6 eV were about 1.2 eV off. The work and the dipole are unchecked. About a fifth of the library was added after this comparison: most of its magnets, ordered alloys and semimetals, every crystal of over 24 atoms, and those with Pr, Nd or a noble gas.", "properties": {"valence offset": {"bar": "missed, with a mean error in a change of 0.92 eV, against a bar of 0.35 and 1.76 for predicting no change", "least_change_taken_as_resolved": "0.95 eV"}, "conduction offset": {"bar": "missed, with a mean error in a change of 0.70 eV, against a bar of 0.35 and 1.42 for predicting no change", "least_change_taken_as_resolved": "0.95 eV"}}}, "known_limit": "Our DFT code often warns that a k-mesh, which is shifted off Γ, lacks the crystal's symmetry. For 107 bulk crystals with that warning, the HSE06 gaps were within 0.1 eV of VASP's. Its effect on the slabs is untested.", "warnings": ["Nothing tests how far the two crystals would react in time, or whether this interface could be grown. Other faces, endings or oxygen contents can give very different values."], "caution": "Some of these results are doubtful; see the notes after them.", "substrate": {"formula": "YPtSb", "space_group": "F-43m", "lattice_lengths_A": [6.566, 6.566, 6.566], "face": "(110)", "cells_in_the_ending": 1, "outer_planes_before_relaxing": "YPtSb, YPtSb at 2.3 Å", "on_the_relaxed_bare_face": "each element's outermost atom lies at a depth of 0.0 Å for Sb, 0.1 Å for Y and 0.3 Å for Pt", "hse06_gap_eV": 0.64, "r2scan_rvv10_gap_without_spin_orbit_coupling_eV": 0.53, "spin_orbit_coupling_included": true, "bare_ionisation_energy_eV": 3.65, "bare_electron_affinity_eV": 3.01}, "film": {"formula": "TiO2", "space_group": "P4_2/mnm", "lattice_lengths_A": [4.587, 4.587, 2.957], "face": "(110)", "cells_in_the_ending": 1, "outer_planes_before_relaxing": "O, Ti₂O₂ at 1.3 Å, O at 2.5 Å", "on_the_relaxed_bare_face": "each element's outermost atom lies at a depth of 0.0 Å for O and 1.0 Å for Ti", "note": "The lattice lengths are the unstrained crystal's, and the bare levels the strained film's.", "hse06_gap_eV": 3.37, "r2scan_rvv10_gap_without_spin_orbit_coupling_eV": 2.21, "spin_orbit_coupling_included": false, "bare_ionisation_energy_eV": 8.04, "bare_electron_affinity_eV": 4.67}, "fit": "3 cells of TiO₂(110) on 2 of YPtSb(110), with [1-10] along [001], in 61.0 Å² and 168 atoms; the film is strained by +4.7% and +1.2% in the plane and −1.4% along its normal", "values": {"valence_offset_eV": -3.09, "conduction_offset_eV": -0.36, "work_of_separation_J_per_m2": 1.43, "shortest_distance_across_A": 2.12, "interface_dipole_eV": 1.3, "alignment": "staggered (type II), with the lower conduction edge in TiO₂ and the higher valence edge in YPtSb"}, "standard_errors": {"valence_offset_eV": 0.2, "conduction_offset_eV": 0.2, "interface_dipole_eV": 0.2}, "definitions": {"valence_offset_eV": "The film's valence edge less the substrate's.", "conduction_offset_eV": "The film's conduction edge less the substrate's.", "work_of_separation_J_per_m2": "The energy to part the interface into two relaxed slabs, with the film still strained.", "shortest_distance_across_A": "The shortest distance between an atom of the substrate and one of the film.", "interface_dipole_eV": "How far joining raises the film's levels against the substrate's, from where a common vacuum level puts them.", "standard_errors": "Rough allowances for tied endings, a field in a slab, charge in r²SCAN's bands or a semimetal's gap on the k-mesh. They aren't statistical, and leave out the method's own error."}, "search": ["the learned potential PET-MAD, with D3's dispersion, relaxed 32 placings, and has a work of separation of 1.69 J/m² for this one", "YPtSb ends, before relaxing and in one cell of its face, in YPtSb, YPtSb at 2.3 Å", "TiO₂ ends, before relaxing and in one cell of its face, in O, Ti₂O₂ at 1.3 Å, O at 2.5 Å"], "other_endings": [], "bonding": "shortest distance across 2.12 Å (O–Y, the film's atom first); contacts within 1.17 times their covalent radii and 0.7 Å of both atoms' shortest: O–Y 4.9 per nm² at 2.12–2.25 Å, Ti–Sb 1.6 per nm² at 3.21 Å", "structure": {"cell_A": [[0.0, 6.566, 0.0], [-9.285, 0.0, 0.0], [0.0, 0.0, 56.0]], "symbols": "Y Pt Sb Y Pt Sb Y Pt Sb Y Pt Sb Y Pt Sb Y Pt Sb Y Pt Sb Y Pt Sb Y Pt Sb Y Pt Sb Y Pt Sb Y Pt Sb Y Pt Sb Y Pt Sb Y Pt Sb Y Pt Sb Y Pt Sb Y Pt Sb Y Pt Sb Y Pt Sb O Ti Ti O O O O Ti Ti O O O O Ti Ti O O O O Ti Ti O O O O Ti Ti O O O O Ti Ti O O O O Ti Ti O O O O Ti Ti O O O O Ti Ti O O O O Ti Ti O O O O Ti Ti O O O O Ti Ti O O O O Ti Ti O O O O Ti Ti O O O O Ti Ti O O O O Ti Ti O O O O Ti Ti O O O O Ti Ti O O O", "substrate_atoms": 60, "positions_from_the_learned_potential_A": [[-2.32, 3.27, 7.39], [-4.64, 4.96, 7.58], [-2.32, 6.56, 7.28], [-4.64, 0.02, 9.71], [-2.32, 1.68, 9.69], [-4.64, 3.27, 9.72], [-2.32, 3.28, 12.03], [-4.64, 4.92, 12.03], [-2.32, 0.0, 12.03], [-4.64, 6.57, 14.35], [-2.32, 1.64, 14.35], [-4.64, 3.28, 14.35], [-2.32, 3.28, 16.67], [-4.64, 4.92, 16.67], [-2.32, 0.0, 16.67], [-4.64, 0.0, 18.99], [-2.32, 1.64, 18.99], [-4.64, 3.28, 18.99], [-2.32, 3.28, 21.31], [-4.64, 4.92, 21.31], [-2.32, 6.57, 21.31], [-4.64, 0.0, 23.63], [-2.32, 1.64, 23.63], [-4.64, 3.28, 23.63], [-2.32, 3.35, 25.89], [-4.64, 5.0, 26.03], [-2.34, 0.02, 25.98], [-4.64, 6.52, 28.53], [-2.32, 1.82, 28.04], [-4.63, 3.24, 28.26], [-6.96, 3.27, 7.39], [-9.28, 4.96, 7.58], [-6.96, 6.56, 7.28], [-9.28, 0.02, 9.71], [-6.97, 1.68, 9.69], [-0.0, 3.27, 9.72], [-6.96, 3.28, 12.03], [0.0, 4.92, 12.03], [-6.96, 0.0, 12.03], [0.0, 6.57, 14.35], [-6.96, 1.64, 14.35], [0.0, 3.28, 14.35], [-6.96, 3.28, 16.67], [0.0, 4.92, 16.67], [-6.96, 0.0, 16.67], [0.0, 0.0, 18.99], [-6.96, 1.64, 18.99], [0.0, 3.28, 18.99], [-6.96, 3.28, 21.31], [0.0, 4.92, 21.31], [-6.96, 6.57, 21.31], [0.0, 0.0, 23.63], [-6.96, 1.64, 23.63], [0.0, 3.28, 23.63], [-6.96, 3.35, 25.89], [-9.28, 4.98, 25.97], [-6.94, 0.02, 25.98], [-9.27, 0.1, 28.25], [-6.94, 1.82, 28.05], [-9.27, 3.28, 28.3], [-3.04, 2.92, 48.72], [-3.13, 6.2, 47.33], [-4.49, 2.91, 47.7], [-4.61, 4.97, 47.61], [-4.61, 0.86, 47.64], [-3.17, 2.91, 46.21], [-3.13, 6.24, 45.55], [-3.13, 3.1, 44.39], [-4.69, 6.4, 44.2], [-4.69, 1.62, 44.29], [-4.69, 4.23, 44.32], [-3.14, 6.22, 43.06], [-3.14, 2.93, 42.35], [-3.14, 6.22, 41.11], [-4.69, 2.93, 41.11], [-4.69, 4.94, 41.11], [-4.69, 0.93, 41.11], [-3.14, 2.93, 39.87], [-3.14, 6.22, 39.15], [-3.14, 2.93, 37.91], [-4.69, 6.22, 37.91], [-4.69, 1.65, 37.91], [-4.69, 4.21, 37.91], [-3.14, 6.22, 36.67], [-3.14, 2.93, 35.95], [-3.08, 6.09, 34.73], [-4.69, 2.77, 34.84], [-4.68, 4.94, 34.69], [-4.71, 0.94, 34.72], [-3.14, 2.9, 33.48], [-3.1, 6.26, 32.77], [-3.2, 2.9, 31.69], [-4.83, 6.15, 31.63], [-4.69, 1.71, 31.45], [-4.69, 4.21, 31.55], [-3.18, 6.24, 30.22], [-6.13, 2.92, 48.72], [-6.22, 6.2, 47.33], [-7.58, 2.91, 47.7], [-7.7, 4.97, 47.61], [-7.7, 0.86, 47.64], [-6.26, 2.91, 46.21], [-6.22, 6.24, 45.55], [-6.23, 3.1, 44.39], [-7.79, 6.4, 44.2], [-7.79, 1.62, 44.29], [-7.78, 4.23, 44.32], [-6.24, 6.22, 43.06], [-6.24, 2.93, 42.35], [-6.24, 6.22, 41.11], [-7.78, 2.93, 41.11], [-7.78, 4.94, 41.11], [-7.78, 0.93, 41.11], [-6.24, 2.93, 39.87], [-6.24, 6.22, 39.15], [-6.24, 2.93, 37.91], [-7.78, 6.22, 37.91], [-7.78, 1.65, 37.91], [-7.78, 4.21, 37.91], [-6.24, 6.22, 36.67], [-6.24, 2.93, 35.95], [-6.19, 6.07, 34.77], [-7.79, 2.75, 34.81], [-7.77, 4.93, 34.73], [-7.8, 0.94, 34.75], [-6.27, 2.9, 33.46], [-6.3, 6.25, 32.8], [-6.3, 2.91, 31.67], [-7.92, 6.26, 31.57], [-7.75, 1.68, 31.38], [-7.78, 4.22, 31.43], [-6.03, 6.23, 30.24], [-9.23, 2.92, 48.72], [-0.03, 6.2, 47.33], [-1.39, 2.91, 47.7], [-1.51, 4.97, 47.61], [-1.51, 0.86, 47.64], [-0.07, 2.91, 46.21], [-0.03, 6.24, 45.55], [-0.04, 3.1, 44.39], [-1.6, 6.4, 44.2], [-1.6, 1.62, 44.29], [-1.59, 4.23, 44.32], [-0.05, 6.22, 43.06], [-0.05, 2.93, 42.35], [-0.05, 6.22, 41.11], [-1.59, 2.93, 41.11], [-1.59, 4.94, 41.11], [-1.59, 0.93, 41.11], [-0.05, 2.93, 39.87], [-0.05, 6.22, 39.15], [-0.05, 2.93, 37.91], [-1.59, 6.22, 37.91], [-1.59, 1.65, 37.91], [-1.59, 4.21, 37.91], [-0.05, 6.22, 36.67], [-0.05, 2.93, 35.95], [-9.28, 6.06, 34.76], [-1.58, 2.77, 34.81], [-1.58, 4.94, 34.7], [-1.6, 0.94, 34.73], [-0.06, 2.92, 33.44], [-9.27, 6.26, 32.8], [-0.12, 3.06, 31.62], [-1.78, 6.26, 31.38], [-1.62, 1.72, 31.38], [-1.6, 4.23, 31.45], [-0.08, 6.24, 30.33]], "relaxed_positions_A": [[-2.32, 3.27, 7.39], [-4.64, 4.96, 7.58], [-2.32, 6.56, 7.28], [-4.64, 0.02, 9.71], [-2.32, 1.68, 9.69], [-4.64, 3.27, 9.72], [-2.32, 3.28, 12.03], [-4.64, 4.92, 12.03], [-2.32, 0.0, 12.03], [-4.64, 6.57, 14.35], [-2.32, 1.64, 14.35], [-4.64, 3.28, 14.35], [-2.32, 3.28, 16.67], [-4.64, 4.92, 16.67], [-2.32, 0.0, 16.67], [-4.64, 0.0, 18.99], [-2.32, 1.64, 18.99], [-4.64, 3.28, 18.99], [-2.32, 3.28, 21.31], [-4.64, 4.92, 21.31], [-2.32, 6.57, 21.31], [-4.64, 0.0, 23.63], [-2.32, 1.64, 23.63], [-4.64, 3.28, 23.63], [-2.31, 3.32, 25.94], [-4.64, 4.96, 25.97], [-2.36, -0.01, 25.98], [-4.65, 6.48, 28.52], [-2.32, 1.75, 28.05], [-4.64, 3.19, 28.28], [-6.96, 3.27, 7.39], [-9.28, 4.96, 7.58], [-6.96, 6.56, 7.28], [-9.28, 0.02, 9.71], [-6.97, 1.68, 9.69], [-0.0, 3.27, 9.72], [-6.96, 3.28, 12.03], [0.0, 4.92, 12.03], [-6.96, 0.0, 12.03], [0.0, 6.57, 14.35], [-6.96, 1.64, 14.35], [0.0, 3.28, 14.35], [-6.96, 3.28, 16.67], [0.0, 4.92, 16.67], [-6.96, 0.0, 16.67], [0.0, 0.0, 18.99], [-6.96, 1.64, 18.99], [0.0, 3.28, 18.99], [-6.96, 3.28, 21.31], [0.0, 4.92, 21.31], [-6.96, 6.57, 21.31], [0.0, 0.0, 23.63], [-6.96, 1.64, 23.63], [0.0, 3.28, 23.63], [-6.97, 3.32, 25.94], [-9.28, 4.96, 25.91], [-6.92, -0.0, 25.98], [-9.28, 0.05, 28.23], [-6.96, 1.76, 28.06], [-9.28, 3.22, 28.37], [-3.05, 2.93, 48.72], [-3.14, 6.21, 47.34], [-4.5, 2.92, 47.71], [-4.62, 4.98, 47.62], [-4.62, 0.87, 47.64], [-3.18, 2.92, 46.22], [-3.14, 6.25, 45.55], [-3.14, 3.11, 44.4], [-4.7, 6.41, 44.2], [-4.7, 1.63, 44.29], [-4.7, 4.24, 44.33], [-3.15, 6.23, 43.07], [-3.15, 2.94, 42.36], [-3.15, 6.23, 41.12], [-4.7, 2.94, 41.12], [-4.7, 4.95, 41.12], [-4.7, 0.94, 41.12], [-3.15, 2.94, 39.87], [-3.15, 6.23, 39.16], [-3.15, 2.94, 37.92], [-4.7, 6.23, 37.92], [-4.7, 1.66, 37.92], [-4.7, 4.22, 37.92], [-3.15, 6.23, 36.67], [-3.15, 2.94, 35.96], [-2.98, 6.17, 34.72], [-4.7, 2.85, 34.83], [-4.69, 4.94, 34.7], [-4.73, 0.96, 34.72], [-3.15, 2.93, 33.47], [-3.11, 6.26, 32.76], [-3.22, 2.91, 31.67], [-4.84, 6.14, 31.63], [-4.71, 1.72, 31.47], [-4.69, 4.22, 31.55], [-3.19, 6.25, 30.22], [-6.14, 2.93, 48.72], [-6.24, 6.21, 47.34], [-7.59, 2.92, 47.71], [-7.72, 4.98, 47.62], [-7.71, 0.87, 47.64], [-6.27, 2.92, 46.22], [-6.24, 6.25, 45.55], [-6.24, 3.11, 44.4], [-7.8, 6.41, 44.2], [-7.8, 1.63, 44.29], [-7.8, 4.24, 44.33], [-6.25, 6.23, 43.07], [-6.25, 2.94, 42.36], [-6.25, 6.23, 41.12], [-7.8, 2.94, 41.12], [-7.8, 4.95, 41.12], [-7.8, 0.94, 41.12], [-6.25, 2.94, 39.87], [-6.25, 6.23, 39.16], [-6.25, 2.94, 37.92], [-7.8, 6.23, 37.92], [-7.8, 1.66, 37.92], [-7.8, 4.22, 37.92], [-6.25, 6.23, 36.67], [-6.25, 2.94, 35.96], [-6.1, 6.14, 34.76], [-7.81, 2.83, 34.77], [-7.77, 4.94, 34.74], [-7.82, 0.96, 34.75], [-6.28, 2.92, 33.46], [-6.31, 6.24, 32.79], [-6.31, 2.89, 31.66], [-7.93, 6.26, 31.56], [-7.76, 1.68, 31.4], [-7.8, 4.22, 31.42], [-6.04, 6.22, 30.24], [-9.24, 2.93, 48.72], [-0.05, 6.21, 47.34], [-1.4, 2.92, 47.71], [-1.53, 4.98, 47.62], [-1.52, 0.87, 47.64], [-0.08, 2.92, 46.22], [-0.05, 6.25, 45.55], [-0.05, 3.11, 44.4], [-1.61, 6.41, 44.2], [-1.61, 1.63, 44.29], [-1.6, 4.24, 44.33], [-0.06, 6.23, 43.07], [-0.06, 2.94, 42.36], [-0.06, 6.23, 41.12], [-1.61, 2.94, 41.12], [-1.61, 4.95, 41.12], [-1.61, 0.94, 41.12], [-0.06, 2.94, 39.87], [-0.06, 6.23, 39.16], [-0.06, 2.94, 37.92], [-1.61, 6.23, 37.92], [-1.61, 1.66, 37.92], [-1.61, 4.22, 37.92], [-0.06, 6.23, 36.67], [-0.06, 2.94, 35.96], [-9.19, 6.13, 34.74], [-1.57, 2.86, 34.77], [-1.58, 4.95, 34.72], [-1.62, 0.96, 34.73], [-0.06, 2.95, 33.43], [-9.29, 6.25, 32.79], [-0.14, 3.09, 31.57], [-1.79, 6.29, 31.38], [-1.64, 1.73, 31.39], [-1.63, 4.24, 31.43], [-0.08, 6.25, 30.31]], "largest_force_eV_per_A": 0.038}, "notes_on_the_results": {"warnings": ["The slab of TiO₂ carries a field, by which its levels are put 0.15 eV lower at the interface than in its middle. The values are less sure for that.", "In the slab of TiO₂, the elements' potentials have shifted from the bulk's by amounts that differ by 0.26 eV, and their mean places its edges.", "In r²SCAN's narrower gaps the two crystals' bands overlap, so charge that passes between them may make the offsets too small."]}, "run_times": ["structure search with the learned potential PET-MAD and D3 (168 atoms): 244 s on 16 vCPUs (Intel Xeon).", "r²SCAN+rVV10 potentials and edges of a bulk crystal in our DFT code, 2 runs (3 to 6 atoms): 4 to 6 s each on 16 vCPUs (AMD EPYC).", "HSE06 band edges of a bulk crystal in our DFT code, 2 runs (3 to 6 atoms): 6 to 9 s each on 16 vCPUs (AMD EPYC).", "r²SCAN+rVV10 relaxation of a slab in our DFT code, 3 runs (60 to 168 atoms): 101 to 440 s each on 16 vCPUs (AMD EPYC).", "r²SCAN+rVV10 single point of a slab in our DFT code, 3 runs (60 to 168 atoms): 23 to 205 s each on 16 vCPUs (AMD EPYC)."]}